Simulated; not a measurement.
{"formula": "CaN", "space_group": "C2/m", "property": "effective masses", "method": {"name": "r²SCAN without spin–orbit coupling or phonons, as the bare bands' conductivity masses, averaged over each edge's carriers at 300 K", "program": "The DFT code and BoltzTraP2 26.3.1", "known_error": "We have no test on magnets, whose masses depend strongly on the functional."}, "notes": ["A carrier's mass is the harmonic mean over directions.", "The distance to the next band is the least at one k-point, among the states within 0.1 eV of the edge.", "The masses are averaged over magnetic domains.", "The moments are held in their order, which a real crystal may have lost at 300 K. Another order, even of nearly the same energy, can halve or double a heavy mass.", "The remaining notes are on the crystal's structure and ground state.", "r²SCAN can choose the wrong magnetic order, or give one to a crystal that really has none."], "caution": "Some of these results are doubtful; see the notes after them.", "values": {"electron_mass_mₑ": 1.4, "electron_masses_by_direction_mₑ": {"at 7° from c": 0.83, "along b": 1.4, "at 7° from the normal to the bc plane": 4.8}, "electron_density_of_states_mass_mₑ": 2.4, "effective_density_of_conduction_states_at_300_K_per_cm3": 9.1e+19, "distance_to_the_next_conduction_band_of_its_spin_eV": 0.37, "hole_mass_mₑ": 1.7, "hole_masses_by_direction_mₑ": {"at 32° from a": 1.4, "at 32° from the normal to the ab plane": 1.6, "along b": 2.6}, "hole_density_of_states_mass_mₑ": 2.4, "effective_density_of_valence_states_at_300_K_per_cm3": 9.6e+19, "distance_to_the_next_valence_band_of_its_spin_eV": 0.15}, "structure": {"cell": {"a": 12.659, "b": 3.552, "c": 6.264, "beta": 94.73}, "sites": [["Ca", "4i", 0.1455, 0, 0.4135], ["Ca", "4i", 0.3414, 0, 0.1143], ["N", "4i", 0.2589, 0, 0.7522], ["N", "4i", 0.4761, 0, 0.4093]], "relaxed_in": "r²SCAN", "starting_structure": "a guess, made by putting other elements into another crystal's structure, and relaxing or resizing it with learned potentials"}, "ground_state": {"method": "r²SCAN", "program": "dft", "energy_above_hull_meV_per_atom": 0, "magnetic_order": "antiferromagnetic"}, "notes_on_the_results": {"notes": ["The gap of these bands, 0.64 eV, is well under HSE06's, 1.28, so their edges may be other states than the real ones, or have other shapes.", "The magnetic cell is twice as large as the crystal's primitive cell. That folds the bands, so the next band can be the same one, brought from another wavevector.", "The remaining notes are on the crystal's structure and ground state.", "Where a spin is spread over several atoms, as here, the gap in r²SCAN was typically about half of HSE06's in our tests."]}, "run_times": {"this_property": ["r²SCAN single point with band energies, 5 runs (16 atoms, 144 k-points, spin-polarised): from 28 s (bands at 106 k-points) to 45 s (bands at 269 k-points) on 16 vCPUs (AMD EPYC), summing to 3.2 min.", "BoltzTraP2, band interpolation and Boltzmann transport (16 atoms, 10 bands, 629 irreducible k-points): 10 s on 4 vCPUs (AMD EPYC).", "Together these used 52 vCPU-minutes."]}}